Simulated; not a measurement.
{"reaction": "Ru(tmm)(CO)2 + SiH3NHSiH3 → RuH(N(SiH3)2)(tmm)(CO)2", "site": "SiH3NHSiH3 stands for an imide bridge. The surface is silicon nitride.", "fragment": "Ru(tmm)(CO)2 is a fragment of the precursor Ru(tmm)(CO)3, and the cost of making it is left out.", "what": "Oxidative addition. It breaks H–N, and makes Ru–H and Ru–N.", "abbreviations": {"tmm": "trimethylenemethane, C4H6"}, "about": "In area-selective deposition, unwanted growth often starts at a few sites or flaws of the surface that should stay bare. This is one first reaction at such a site, of a precursor, a fragment of one, an inhibitor, a co-reactant or a by-product. The second reactant is a small molecule that stands for one site of a surface, and its other groups only cap the bonds that would go on into the solid. It's free in the gas, so it lacks the solid's stiffness, crowding and neighbouring sites, and a cap that bends round and binds can set a value or a trend. Each molecule is taken as a monomer, though some dimerise, as many of Al's do. The entropies and rates are those of two free molecules, so they don't give a chance of sticking to a surface. The reaction was listed by rule, so the same pair may react faster in another way, and its molecules may never have been made. A complex may be held by a cap, and needn't be the lowest. Formulas show which atoms were joined at the start, and no multiple bonds.", "method": {"program": "PySCF 2.15.1, in Gaussian basis sets with density fitting. Elements beyond Kr have scalar-relativistic core potentials, and lighter ones no relativity.", "search": "The learned potential OrbMol-v2 searched each molecule's shapes, conformers and spins. It sought the path from random guesses with the bonds half made, and by drawing the free molecules together, and followed each saddle down on both sides. Isomers of one complex are taken to interconvert freely.", "structures": "The lowest few forms of each molecule and the lowest path's saddles were relaxed in ωB97X-D3(BJ), in def2-TZVP with def2-SVP on C and H. So were that path's intermediates, and the reactants' complex and the deepest one where the potential binds them by over 34 kJ/mol, in one whole spin. That functional also gave the harmonic vibrations (by finite differences), the dipoles, the Mayer bond orders and the Hirshfeld charges, whose free atoms are spherical, spin-restricted Hartree–Fock ones.", "energies": "Single points on those structures in def2-TZVPD, with no counterpoise correction. ωB97M-V is the main method, and each molecule has the spin that is lowest in it. Open shells are unrestricted, and so is a singlet saddle, pair's complex or molecule with a partly filled d shell, where ωB97X-D3(BJ) finds that lower. Those states were tested for stability only in that functional, from which the others start. The d⁰ molecules of Cr, Ru and Os were tested too, unless a doubt says otherwise, but are taken as open shells only where all four functionals prefer that by 8 kJ/mol or more, since exact exchange favours it. Other singlet molecules are restricted and untested. r²SCAN has no exact exchange, and usually puts barriers too low. Spin–orbit coupling is left out, but for the levels of free O, OH and halogen atoms, which are from separate first-order PBE0 runs in our DFT code.", "thermal_terms": "Ideal gases at 1 bar, of rigid rotors with unscaled harmonic vibrations, each in one conformer. The entropy of modes under about 100 cm⁻¹ is damped by Grimme's formula. All the methods share these terms.", "rates": "Transition-state theory from the free reactants over each saddle, with Eckart's tunnelling. That is in series with their meeting, as hard spheres 5 Å across, and with the products' parting, by detailed balance with such a meeting (or for a single product, with its falling apart at kT/h). They're forward rates, in the limit of high pressure, with any complex in a steady state. An error of 10 kJ/mol changes one eightfold at 300 °C. The shared entropies' error can be tenfold too, and isn't in the spread."}, "known_errors": ["Against measurements on small molecules, ωB97M-V missed three of our five marks. Its reaction enthalpies are off by 7 kJ/mol on average (8%) in 27 cases with no transition metal, which passed, and by 20 (24%) in 14 with one, which missed. Its 16 rates of abstraction are off threefold on average, which passed. Its 12 other rates are off twentyfold, and their changes between like cases by 106%, which missed. The worst are its only two of transition metals: Ti(NMe2)4 with NH3 is ten million times too slow, for no known reason, and Fe(CO)4 with H2, which changes spin, 20,000 times too fast. Its 20 activation energies are off by 7 kJ/mol (42%), which missed. In that order CCSD(T), which lacks that Ti case, is off by 6%, 16%, elevenfold, eightfold and 21%. Four more cases have no calculated rate. Nearly all the rates are of silanes and germanes, and none is of Mo, W, Ru, Rh or Ir, nor of an exchange between centres, a silylation, an addition to an oxo or a transfer of O.", "In 47 random cases with a rate, most of them small, a separate search from other random starts gave one over ten times higher in 1 (2%), by 300,000 times, and over ten times lower in 2.", "DFT refines only the potential's lowest saddle for a stage, unless that fails. ", "No site's model was checked against a measurement on a surface. So a small difference between two sites may be chance."], "molecules": {"Ru(tmm)(CO)2": {"spin": "singlet", "charges_e": ["Ru +0.34"], "dipole_D": 1.52, "symmetry_number": 1}, "SiH3NHSiH3": {"spin": "singlet", "reacting_bonds": ["H–N 1.01 Å, order 0.91"], "dipole_D": 0.92, "symmetry_number": 2}, "RuH(N(SiH3)2)(tmm)(CO)2": {"search": "This form is from a further search, which tried other starts in this spin. It's 104 kJ/mol under the first search's in ωB97M-V, from which the path was sought.", "spin": "singlet", "other_spins_over_it_kJ_mol": {"triplet": {"ωB97M-V": 103.8, "PW6B95-D3(BJ)": 110.3, "PBE0-D3(BJ)": 107.3, "r²SCAN-D4": 95.6}}, "reacting_bonds": ["Ru–H 1.65 Å, order 0.57", "Ru–N 2.11 Å, order 0.61"], "charges_e": ["Ru +0.42"], "dipole_D": 4.27, "symmetry_number": 1}}, "the_parted_bond_in_the_product": "H–N 2.36 Å, order 0.03", "reaction_enthalpy_at_298_K_kJ_mol": {"ωB97M-V": 61.1, "PW6B95-D3(BJ)": 63.7, "PBE0-D3(BJ)": 53.2, "r²SCAN-D4": 43.0, "range": "20.7 kJ/mol, 37% of their mean size", "signs": "agree"}, "of_which_zero_point_kJ_mol": -0.7, "reaction_entropy_at_298_K_J_mol_K": -192.6, "ωB97M-V_reaction_free_energy_at_1_bar_kJ_mol": {"100 °C": 133.0, "200 °C": 152.1, "300 °C": 170.9, "400 °C": 189.4}, "paths": [{"whole_spin": "singlet", "tries": 240, "path": "The lowest found. A lower one may exist.", "stages": [{"saddle_between": "the reactants' complex and the product, by descents on the potential, whose saddle is like this one", "imaginary_mode_cm-1": "679i", "enthalpy_over_the_free_reactants_at_298_K_kJ_mol": {"ωB97M-V": 67.6, "PW6B95-D3(BJ)": 73.0, "PBE0-D3(BJ)": 62.2, "r²SCAN-D4": 53.0, "range": "20.0 kJ/mol, 31% of their mean size", "signs": "agree"}, "of_which_zero_point_kJ_mol": -4.7, "entropy_at_298_K_J_mol_K": -192.0, "parting": ["H–N 1.77 Å, order 0.12"], "forming": ["Ru–H 1.59 Å, order 0.63", "Ru–N 2.15 Å, order 0.49"], "other_bonds_between_the_two": ["C–H 1.86 Å, order 0.16"], "charge_on_the_first_reactants_atoms_e": 0.33, "structure_Å": "Ru 0.00 0.00 0.00; C 0.79 0.76 -1.92; H 0.52 0.08 -2.73; H 1.84 1.09 -1.89; C -0.21 1.58 -1.33; C -1.52 1.02 -1.26; H -2.29 1.56 -0.70; H -1.88 0.42 -2.10; C 0.24 2.17 -0.09; H -0.48 2.74 0.50; H 1.28 2.52 -0.03; C 1.72 -0.35 0.80; O 2.75 -0.42 1.28; C -0.97 0.27 1.60; O -1.56 0.48 2.56; Si -1.85 -2.32 -1.54; H -1.90 -3.78 -1.83; H -2.90 -1.98 -0.54; H -2.24 -1.63 -2.81; N -0.30 -1.90 -0.96; H -0.64 -1.30 0.67; Si 1.13 -2.79 -1.18; H 1.76 -3.13 0.13; H 0.84 -4.06 -1.90; H 2.16 -2.05 -1.95"}], "lowest_complexes_found": [{"what": "the reactants' complex", "enthalpy_over_the_free_reactants_at_298_K_kJ_mol": {"ωB97M-V": -122.2, "PW6B95-D3(BJ)": -114.0, "PBE0-D3(BJ)": -124.1, "r²SCAN-D4": -116.7, "range": "10.1 kJ/mol, 8% of their mean size", "signs": "agree"}, "entropy_at_298_K_J_mol_K": -195.5, "parting": ["H–N 1.01 Å, order 0.90"], "forming": ["Ru–H 4.25 Å, order 0.00", "Ru–N 3.45 Å, order 0.00"], "other_bonds_between_the_two": ["Ru–Si 2.49 Å, order 0.55", "Ru–H 1.66 Å, order 0.45"], "charge_on_the_first_reactants_atoms_e": 0.1}]}], "rates": {"°C": [100, 200, 300, 400], "log10_rate_constant_cm3_per_molecule_and_s": {"ωB97M-V": [-25.9, -23.7, -22.2, -21.2], "PW6B95-D3(BJ)": [-26.6, -24.2, -22.7, -21.6], "PBE0-D3(BJ)": [-25.1, -23.1, -21.7, -20.7], "r²SCAN-D4": [-23.7, -22.0, -20.8, -20.0], "range": [2.9, 2.2, 1.9, 1.6]}, "ωB97M-V_log10_chance_per_collision": [-16.3, -14.2, -12.8, -11.8], "ωB97M-V_limited_at_300_°C_by": "a saddle", "ωB97M-V_tunnelling_factor_at_the_highest_saddle": [1.3, 1.2, 1.1, 1.1]}, "doubts": ["Some of these results are doubtful; see the notes after them."], "notes_on_the_results": {"doubts": ["The pair has a bound form at -122 kJ/mol in ωB97M-V, far under both the free reactants and the products. Unless only a cap holds that, the molecule may stay on the site instead, or react in another way.", "In the product the new H bridges the metal and a ligand's carbon (C–H 1.53 Å, order 0.31), so it's no plain hydride.", "In ωB97X-D3(BJ) RuH(N(SiH3)2)(tmm)(CO)2 has a singlet form at least 130 kJ/mol lower, in which a new C–H bond has formed and a ligand has left the Ru, so it may not last."]}, "run_times": ["search over shapes, conformers and spins, with the learned potential OrbMol-v2, 2 runs (10 to 15 atoms): 15 to 71 s each on 4 vCPUs (AMD EPYC).", "ωB97X-D3(BJ) relaxations and vibrations, and single points in four functionals, in PySCF (15 atoms): 1,134 s on 8 vCPUs (AMD EPYC).", "ωB97X-D3(BJ) relaxations and vibrations, and single points in four functionals, in PySCF (10 atoms): 154 s on 4 vCPUs (Intel Xeon).", "search over shapes, conformers and spins, with the learned potential OrbMol-v2 (25 atoms): 147 s on 16 vCPUs (AMD EPYC).", "ωB97X-D3(BJ) relaxations and vibrations, and single points in four functionals, in PySCF, 2 runs (25 atoms): 3,955 to 8,242 s each on 16 vCPUs (AMD EPYC, Intel Xeon).", "search for a reaction's path, with the learned potential OrbMol-v2, 6 runs (25 atoms): 695 to 1,463 s each on 16 vCPUs (AMD EPYC, Intel Xeon).", "ωB97X-D3(BJ) saddle search and vibrations, and single points in four functionals, in PySCF, 2 runs (25 atoms): 3,065 to 3,534 s each on 16 vCPUs (AMD EPYC).", "ωB97X-D3(BJ) relaxation of a complex, its vibrations, and single points in four functionals, in PySCF (25 atoms): 3,106 s on 16 vCPUs (AMD EPYC)."]}